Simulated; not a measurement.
{"material": "P6₃mc BeO(11-20) on Cmcm Gd₃NbO₇(111)", "family": "junctions of semiconductors and insulators", "design": {"substrate": "Gd3NbO7", "film": "BeO", "fit": 1}, "method": "One abrupt interface between two stoichiometric slabs in vacuum, at 0 K, with the film strained to the substrate. Indices are on the axes of each space group's standard setting. Each crystal was relaxed beforehand in r²SCAN+rVV10 in VASP. The learned potential PET-MAD ranked its faces and endings, and with D3 chose the arrangement, and but for magnetic metals and some other magnets set the film's thinning and inner displacements and each slab's far face, which DFT holds as they are. r²SCAN+rVV10 in our DFT code (PAW, 480 eV, dipole correction) relaxed up to 6 Å on each side of the interface, and the same atoms of each slab alone, for up to three pairs of endings. The values are those of the pair with the highest work of separation less the cost of its two cuts, which is the potential's less what the bare slabs gain in DFT. Band edges are those of the unstrained bulk crystals in HSE06, plus any spin–orbit shift from r²SCAN in VASP, lined up by the atoms' potentials in each slab's middle, and followed to the interface along any field there.", "check_against_measurements": {"summary": "The valence offsets were compared with published measurements on 103 pairs, whatever face was measured, and the conduction offsets on 40, many of them derived from measured gaps. They were 0.91 and 0.93 eV off (root mean square). Half of the valence offsets were within 0.38 eV, but 19 missed by over 1 eV, and the worst by 3.9 eV. Sorted afterwards, those with a face that is said to be made neutral by a partly filled plane, or with a warning of a field, did no better than predicting no change, and those with a gap of over 6 eV were about 1.2 eV off. The work and the dipole are unchecked. About a fifth of the library was added after this comparison: most of its magnets, ordered alloys and semimetals, every crystal of over 24 atoms, and those with Pr, Nd or a noble gas.", "properties": {"valence offset": {"bar": "missed, with a mean error in a change of 0.92 eV, against a bar of 0.35 and 1.76 for predicting no change", "least_change_taken_as_resolved": "0.95 eV"}, "conduction offset": {"bar": "missed, with a mean error in a change of 0.70 eV, against a bar of 0.35 and 1.42 for predicting no change", "least_change_taken_as_resolved": "0.95 eV"}}}, "known_limit": "Where our DFT code holds a lanthanide's 4f shell in the core, it uses pslibrary's PAW files with an added f projector. That projector was set by agreement with VASP, so a repeat in VASP isn't wholly independent.", "warnings": ["The 4f electrons of Gd are held in the core, as for a trivalent atom, by pslibrary's PAW files with an added f projector that was set by agreement with VASP.", "Nothing tests how far the two crystals would react in time, or whether this interface could be grown. Other faces, endings or oxygen contents can give very different values."], "caution": "Some of these results are doubtful; see the notes after them.", "substrate": {"formula": "Gd3NbO7", "space_group": "Cmcm", "lattice_lengths_A": [7.429, 10.543, 7.512], "face": "(111)", "cells_in_the_ending": 1, "outer_planes_before_relaxing": "O, Gd₂O at 0.6 Å, O at 0.8 Å, O at 1.1 Å (the cut goes through a plane of O₃, and leaves it partly filled, with O)", "on_the_relaxed_bare_face": "each element's outermost atom lies at a depth of 0.0 Å for O, 0.5 Å for Gd and 1.4 Å for Nb", "hse06_gap_eV": 4.26, "r2scan_rvv10_gap_without_spin_orbit_coupling_eV": 3.24, "spin_orbit_coupling_included": true, "bare_ionisation_energy_eV": 5.36, "bare_electron_affinity_eV": 1.1}, "film": {"formula": "BeO", "space_group": "P6_3mc", "lattice_lengths_A": [2.689, 2.689, 4.366], "face": "(11-20)", "cells_in_the_ending": 1, "outer_planes_before_relaxing": "Be₂O₂, Be₂O₂ at 1.3 Å, Be₂O₂ at 2.7 Å", "on_the_relaxed_bare_face": "each element's outermost atom lies at a depth of 0.0 Å for O and 0.2 Å for Be", "note": "The lattice lengths are the unstrained crystal's, and the bare levels the strained film's.", "hse06_gap_eV": 9.59, "r2scan_rvv10_gap_without_spin_orbit_coupling_eV": 8.51, "spin_orbit_coupling_included": false, "bare_ionisation_energy_eV": 8.6, "bare_electron_affinity_eV": -1.0}, "fit": "3 cells of BeO(11-20) on 1 of Gd₃NbO₇(111), with [1-10-1] along [1-10], in 62.3 Å² and 232 atoms; the film is strained by +3.4% and −1.2% in the plane and −0.4% along its normal", "values": {"valence_offset_eV": -1.41, "conduction_offset_eV": 3.92, "work_of_separation_J_per_m2": 1.48, "shortest_distance_across_A": 1.6, "interface_dipole_eV": 1.82, "alignment": "straddling (type I), with the lower conduction edge in Gd₃NbO₇ and the higher valence edge in Gd₃NbO₇"}, "standard_errors": {}, "definitions": {"valence_offset_eV": "The film's valence edge less the substrate's.", "conduction_offset_eV": "The film's conduction edge less the substrate's.", "work_of_separation_J_per_m2": "The energy to part the interface into two relaxed slabs, with the film still strained.", "shortest_distance_across_A": "The shortest distance between an atom of the substrate and one of the film.", "interface_dipole_eV": "How far joining raises the film's levels against the substrate's, from where a common vacuum level puts them."}, "search": ["the learned potential PET-MAD, with D3's dispersion, relaxed 32 placings of 2 pairs of endings, and has a work of separation of 1.57 J/m² for this one", "Gd₃NbO₇ ends, before relaxing and in one cell of its face, in O, Gd₂O at 0.6 Å, O at 0.8 Å, O at 1.1 Å (the cut goes through a plane of O₃, and leaves it partly filled, with O)", "BeO ends, before relaxing and in one cell of its face, in Be₂O₂, Be₂O₂ at 1.3 Å, Be₂O₂ at 2.7 Å", "the potential has no spin, and was given Y in place of Gd"], "other_endings": ["in the same DFT with Gd₃NbO₇ ending in O₂, GdNb at 0.6 Å, O₃ at 1.2 Å, Gd₂O at 1.9 Å (the cut goes through a plane of O₃, and leaves it partly filled, with O₂), which ranks 0.10 J/m² behind: valence offset −0.77 eV, conduction offset +4.57 eV, dipole +0.07 eV and work of separation 1.38 J/m², with a bare ionisation energy of 7.77 eV for Gd₃NbO₇ and Be–O nearest across (its joined cell's furthest atom, of O, moved 1.30 Å; less sure, for a rearranged joined cell and a rearranged bare slab)"], "bonding": "shortest distance across 1.60 Å (Be–O, the film's atom first); contacts within 1.17 times their covalent radii and 0.7 Å of both atoms' shortest: Be–O 4.8 per nm² at 1.60–1.65 Å, O–Gd 11.2 per nm² at 2.24–3.02 Å, Be–Gd 4.8 per nm² at 2.64–3.23 Å", "structure": {"cell_A": [[6.449, 0.0, 0.0], [-2.169, 9.66, 0.0], [0.0, 0.0, 48.0]], "symbols": "O O Gd Nb O O O Gd Gd O O O O Gd Nb O O O O Gd Gd O O O Gd Nb O O O Gd Gd O O O O Gd Nb O O O O Gd Gd O O O Gd Nb O O O Gd Gd O O O O Gd Nb O O O O Gd Gd O O O Gd Nb O O O Gd Gd O O O O Gd Nb O O O O Gd Gd O Be Be O O Be Be O O Be Be O O Be Be O O Be Be O O Be Be O O Be Be O O Be Be O O Be Be O O Be Be O O Be Be O O Be Be O O Be Be O O Be Be O O Be Be O O Be Be O O Be Be O O Be Be O O Be Be O O Be Be O O Be Be O O Be Be O O Be Be O O Be Be O O Be Be O O Be Be O O Be Be O O Be Be O O Be Be O O Be Be O O Be Be O O Be Be O O Be Be O O Be Be O O Be Be O O Be Be O O", "substrate_atoms": 88, "positions_from_the_learned_potential_A": [[0.7, 6.84, 7.14], [-0.55, 3.8, 6.73], [-0.27, 8.42, 8.01], [4.37, 3.71, 7.66], [2.73, 4.23, 7.07], [0.95, 0.8, 8.3], [3.99, 7.75, 8.25], [0.96, 5.07, 8.12], [5.47, 0.26, 9.01], [4.26, 2.26, 8.85], [4.95, 4.94, 8.99], [1.2, 9.41, 9.31], [-0.46, 7.23, 9.93], [2.04, 1.69, 9.96], [4.14, 6.66, 9.79], [2.27, 6.14, 10.03], [0.99, 3.71, 10.11], [3.61, 8.35, 10.75], [6.12, 1.33, 10.89], [5.35, 3.49, 10.89], [1.24, 8.07, 11.06], [4.39, 5.53, 11.52], [3.27, 2.78, 11.66], [1.87, 0.03, 11.68], [2.23, 4.78, 12.08], [4.23, 9.53, 12.23], [2.34, 9.45, 12.68], [0.99, 6.67, 12.76], [-0.25, 3.84, 12.89], [2.96, 1.35, 13.37], [-1.03, 6.04, 13.54], [4.48, 8.14, 13.55], [0.54, 1.09, 13.68], [3.28, 5.66, 14.01], [1.88, 3.27, 14.36], [2.11, 7.64, 14.55], [-0.03, 2.81, 14.55], [4.51, 2.34, 14.74], [0.94, 9.62, 15.09], [-0.6, 4.52, 15.42], [-0.25, 7.14, 15.55], [-1.19, 9.23, 15.56], [3.43, 4.27, 15.73], [0.2, 1.77, 16.21], [3.23, 8.6, 16.34], [1.88, 5.82, 16.42], [4.28, 0.9, 16.91], [-0.03, 5.73, 16.91], [4.51, 5.63, 17.4], [3.16, 2.85, 17.48], [1.91, 0.02, 17.61], [2.96, 7.19, 18.09], [1.14, 2.22, 18.26], [0.2, 4.32, 18.27], [0.54, 6.93, 18.4], [5.45, 1.84, 18.73], [1.88, 9.11, 19.08], [4.28, 3.82, 19.27], [-0.03, 8.65, 19.27], [4.51, 8.18, 19.47], [3.11, 5.8, 19.81], [1.56, 0.73, 20.06], [1.86, 3.36, 20.25], [1.0, 5.5, 20.39], [5.6, 0.43, 20.4], [0.2, 7.69, 21.0], [-1.07, 4.84, 20.93], [4.04, 1.96, 21.01], [4.21, 6.72, 21.64], [2.15, 1.95, 21.54], [0.23, 1.78, 22.05], [3.21, 8.76, 22.21], [2.12, 6.1, 22.34], [5.18, 3.38, 22.62], [1.17, 8.09, 23.13], [2.33, 0.5, 22.98], [2.81, 3.16, 22.9], [-0.94, 7.71, 23.8], [4.12, 5.21, 23.7], [6.33, 0.17, 23.87], [2.19, 4.81, 24.0], [0.33, 4.65, 23.51], [5.23, 2.09, 24.31], [1.65, 6.25, 25.09], [2.2, 9.26, 24.88], [3.26, 1.6, 24.66], [-0.71, 5.95, 25.01], [2.01, 3.36, 25.29], [0.31, 5.28, 41.1], [2.67, 4.5, 41.09], [-0.79, 6.31, 41.27], [1.78, 5.72, 41.27], [4.92, 3.49, 40.04], [4.65, 6.15, 40.03], [3.83, 4.71, 40.0], [3.57, 7.37, 40.0], [0.25, 5.09, 38.63], [2.87, 4.55, 38.63], [-0.84, 6.32, 38.64], [1.78, 5.77, 38.64], [4.91, 3.48, 37.32], [4.66, 6.16, 37.32], [3.83, 4.71, 37.32], [3.57, 7.37, 37.32], [0.25, 5.09, 35.98], [2.87, 4.55, 35.98], [-0.83, 6.32, 35.98], [1.78, 5.76, 35.98], [4.91, 3.48, 34.64], [4.66, 6.16, 34.64], [3.83, 4.71, 34.64], [3.57, 7.37, 34.64], [0.25, 5.09, 33.3], [2.87, 4.55, 33.3], [-0.83, 6.32, 33.3], [1.78, 5.76, 33.3], [4.91, 3.48, 31.96], [4.66, 6.16, 31.96], [3.83, 4.71, 31.96], [3.57, 7.37, 31.96], [0.26, 5.08, 30.64], [2.86, 4.54, 30.64], [-0.82, 6.32, 30.66], [1.77, 5.76, 30.62], [4.92, 3.48, 29.33], [4.66, 6.16, 29.4], [3.83, 4.71, 29.3], [3.56, 7.37, 29.3], [0.28, 5.1, 27.96], [2.82, 4.51, 27.92], [-0.84, 6.32, 28.01], [1.78, 5.76, 27.93], [4.99, 3.68, 26.91], [4.27, 6.15, 27.22], [3.92, 4.76, 26.7], [3.56, 7.34, 26.68], [3.19, 2.06, 41.1], [5.55, 1.28, 41.09], [2.08, 3.09, 41.27], [4.65, 2.5, 41.27], [1.35, 0.27, 40.04], [1.08, 2.93, 40.03], [0.25, 1.49, 40.0], [-0.01, 4.15, 40.0], [3.12, 1.87, 38.63], [5.74, 1.33, 38.63], [2.04, 3.1, 38.64], [4.65, 2.55, 38.64], [1.33, 0.26, 37.32], [1.09, 2.94, 37.32], [0.25, 1.49, 37.32], [-0.01, 4.15, 37.32], [3.12, 1.87, 35.98], [5.75, 1.33, 35.98], [2.04, 3.1, 35.98], [4.65, 2.54, 35.98], [1.33, 0.26, 34.64], [1.09, 2.94, 34.64], [0.25, 1.49, 34.64], [-0.01, 4.15, 34.64], [3.12, 1.87, 33.3], [5.75, 1.33, 33.3], [2.04, 3.1, 33.3], [4.65, 2.54, 33.3], [1.33, 0.26, 31.96], [1.09, 2.94, 31.96], [0.25, 1.49, 31.96], [-0.01, 4.15, 31.96], [3.12, 1.87, 30.63], [5.75, 1.33, 30.62], [2.04, 3.1, 30.62], [4.65, 2.54, 30.63], [1.32, 0.27, 29.36], [1.08, 2.93, 29.28], [0.24, 1.49, 29.28], [-0.01, 4.15, 29.3], [3.13, 1.88, 27.96], [5.76, 1.31, 27.85], [2.04, 3.09, 27.94], [4.66, 2.54, 27.92], [1.41, 0.46, 26.99], [1.05, 3.0, 26.52], [0.36, 1.46, 26.59], [-0.05, 4.19, 26.65], [3.89, 8.5, 41.1], [-0.2, 7.72, 41.09], [2.79, 9.53, 41.27], [-1.09, 8.94, 41.27], [2.05, 6.71, 40.04], [1.78, 9.37, 40.03], [0.96, 7.93, 40.0], [2.86, 0.93, 40.0], [3.83, 8.31, 38.63], [-0.0, 7.77, 38.63], [2.74, 9.54, 38.64], [-1.09, 8.99, 38.64], [2.03, 6.7, 37.32], [1.79, 9.38, 37.32], [0.96, 7.93, 37.32], [2.86, 0.93, 37.32], [3.82, 8.31, 35.98], [0.0, 7.77, 35.98], [2.74, 9.54, 35.98], [-1.1, 8.98, 35.98], [2.03, 6.7, 34.64], [1.79, 9.38, 34.64], [0.96, 7.93, 34.64], [2.86, 0.93, 34.64], [3.82, 8.31, 33.3], [0.0, 7.77, 33.3], [2.74, 9.54, 33.3], [-1.1, 8.98, 33.3], [2.03, 6.7, 31.96], [1.79, 9.38, 31.96], [0.96, 7.93, 31.96], [2.86, 0.93, 31.96], [3.81, 8.31, 30.64], [0.01, 7.78, 30.64], [2.74, 9.54, 30.61], [-1.1, 8.98, 30.65], [2.03, 6.7, 29.29], [1.8, 9.38, 29.25], [0.96, 7.93, 29.32], [2.86, 0.94, 29.3], [3.8, 8.35, 27.92], [-0.0, 7.79, 27.98], [2.74, 9.54, 27.88], [-1.12, 8.99, 28.01], [2.0, 6.84, 26.57], [1.72, 9.22, 26.48], [0.87, 7.91, 26.72], [2.87, 0.86, 26.7]], "relaxed_positions_A": [[0.7, 6.84, 7.14], [-0.55, 3.8, 6.73], [-0.27, 8.42, 8.01], [4.37, 3.71, 7.66], [2.73, 4.23, 7.07], [0.95, 0.8, 8.3], [3.99, 7.75, 8.25], [0.96, 5.07, 8.12], [5.47, 0.26, 9.01], [4.26, 2.26, 8.85], [4.95, 4.94, 8.99], [1.2, 9.41, 9.31], [-0.46, 7.23, 9.93], [2.04, 1.69, 9.96], [4.14, 6.66, 9.79], [2.27, 6.14, 10.03], [0.99, 3.71, 10.11], [3.61, 8.35, 10.75], [6.12, 1.33, 10.89], [5.35, 3.49, 10.89], [1.24, 8.07, 11.06], [4.39, 5.53, 11.52], [3.27, 2.78, 11.66], [1.87, 0.03, 11.68], [2.23, 4.78, 12.08], [4.23, 9.53, 12.23], [2.34, 9.45, 12.68], [0.99, 6.67, 12.76], [-0.25, 3.84, 12.89], [2.96, 1.35, 13.37], [-1.03, 6.04, 13.54], [4.48, 8.14, 13.55], [0.54, 1.09, 13.68], [3.28, 5.66, 14.01], [1.88, 3.27, 14.36], [2.11, 7.64, 14.55], [-0.03, 2.81, 14.55], [4.51, 2.34, 14.74], [0.94, 9.62, 15.09], [-0.6, 4.52, 15.42], [-0.25, 7.14, 15.55], [-1.19, 9.23, 15.56], [3.43, 4.27, 15.73], [0.2, 1.77, 16.21], [3.23, 8.6, 16.34], [1.88, 5.82, 16.42], [4.28, 0.9, 16.91], [-0.03, 5.73, 16.91], [4.51, 5.63, 17.4], [3.16, 2.85, 17.48], [1.91, 0.02, 17.61], [2.96, 7.19, 18.09], [1.14, 2.22, 18.26], [0.2, 4.32, 18.27], [0.54, 6.93, 18.4], [5.45, 1.84, 18.73], [1.88, 9.11, 19.08], [4.28, 3.82, 19.27], [-0.03, 8.65, 19.27], [4.51, 8.18, 19.47], [3.11, 5.8, 19.81], [1.55, 0.73, 20.1], [1.86, 3.35, 20.27], [0.98, 5.5, 20.37], [5.61, 0.43, 20.43], [0.18, 7.7, 21.02], [-1.08, 4.86, 20.96], [4.05, 2.0, 21.04], [4.21, 6.73, 21.61], [2.15, 1.95, 21.56], [0.25, 1.78, 22.14], [3.22, 8.77, 22.28], [2.11, 6.08, 22.35], [5.17, 3.41, 22.68], [1.19, 8.07, 23.19], [2.42, 0.51, 22.94], [2.79, 3.18, 22.94], [-0.94, 7.83, 23.97], [4.1, 5.28, 23.76], [6.35, 0.17, 23.97], [2.17, 4.82, 24.0], [0.3, 4.73, 23.56], [5.22, 2.18, 24.48], [1.66, 6.26, 25.14], [2.21, 9.26, 24.97], [3.23, 1.61, 24.71], [-0.73, 6.01, 25.12], [1.98, 3.4, 25.34], [0.32, 5.26, 41.19], [2.68, 4.48, 41.19], [-0.78, 6.29, 41.37], [1.79, 5.69, 41.37], [4.93, 3.46, 40.13], [4.66, 6.12, 40.13], [3.84, 4.68, 40.1], [3.58, 7.35, 40.1], [0.26, 5.07, 38.72], [2.88, 4.52, 38.72], [-0.83, 6.29, 38.74], [1.79, 5.74, 38.74], [4.92, 3.45, 37.41], [4.67, 6.13, 37.41], [3.84, 4.68, 37.41], [3.57, 7.35, 37.41], [0.25, 5.06, 36.07], [2.88, 4.52, 36.07], [-0.82, 6.29, 36.07], [1.79, 5.74, 36.07], [4.92, 3.45, 34.73], [4.67, 6.13, 34.73], [3.84, 4.68, 34.73], [3.57, 7.35, 34.73], [0.25, 5.06, 33.4], [2.88, 4.52, 33.4], [-0.82, 6.29, 33.4], [1.79, 5.74, 33.4], [4.92, 3.45, 32.06], [4.67, 6.13, 32.06], [3.84, 4.68, 32.06], [3.57, 7.35, 32.06], [0.27, 5.05, 30.73], [2.88, 4.52, 30.72], [-0.81, 6.29, 30.75], [1.78, 5.73, 30.72], [4.93, 3.45, 29.4], [4.68, 6.13, 29.49], [3.84, 4.68, 29.39], [3.57, 7.34, 29.39], [0.28, 5.06, 28.04], [2.82, 4.48, 27.99], [-0.84, 6.3, 28.09], [1.78, 5.73, 28.0], [4.99, 3.63, 26.94], [4.26, 6.11, 27.32], [3.93, 4.72, 26.78], [3.58, 7.31, 26.76], [3.19, 2.04, 41.19], [5.55, 1.26, 41.19], [2.09, 3.07, 41.37], [4.66, 2.47, 41.37], [1.36, 0.24, 40.13], [1.09, 2.9, 40.13], [0.26, 1.46, 40.1], [-0.0, 4.13, 40.1], [3.13, 1.85, 38.72], [5.75, 1.3, 38.72], [2.04, 3.07, 38.74], [4.66, 2.52, 38.74], [1.34, 0.23, 37.41], [1.09, 2.91, 37.41], [0.26, 1.46, 37.41], [-0.0, 4.13, 37.41], [3.13, 1.84, 36.07], [5.75, 1.3, 36.07], [2.05, 3.07, 36.07], [4.66, 2.52, 36.07], [1.34, 0.23, 34.73], [1.09, 2.91, 34.73], [0.26, 1.46, 34.73], [-0.0, 4.13, 34.73], [3.13, 1.84, 33.4], [5.75, 1.3, 33.4], [2.05, 3.07, 33.4], [4.66, 2.52, 33.4], [1.34, 0.23, 32.06], [1.09, 2.91, 32.06], [0.26, 1.46, 32.06], [-0.0, 4.13, 32.06], [3.13, 1.84, 30.72], [5.76, 1.3, 30.7], [2.04, 3.07, 30.72], [4.66, 2.52, 30.72], [1.33, 0.24, 29.44], [1.09, 2.9, 29.36], [0.25, 1.46, 29.37], [-0.0, 4.13, 29.39], [3.14, 1.85, 28.04], [5.77, 1.28, 27.92], [2.05, 3.06, 28.02], [4.67, 2.51, 28.0], [1.42, 0.43, 27.06], [1.05, 2.99, 26.58], [0.37, 1.44, 26.67], [-0.04, 4.16, 26.74], [3.9, 8.48, 41.19], [-0.19, 7.7, 41.19], [2.8, 9.51, 41.37], [-1.09, 8.91, 41.37], [2.06, 6.68, 40.13], [1.79, 9.34, 40.13], [0.97, 7.9, 40.1], [2.87, 0.91, 40.1], [3.83, 8.29, 38.72], [0.01, 7.74, 38.72], [2.75, 9.51, 38.74], [-1.09, 8.96, 38.74], [2.04, 6.67, 37.41], [1.8, 9.35, 37.41], [0.96, 7.9, 37.41], [2.87, 0.91, 37.41], [3.83, 8.28, 36.07], [0.01, 7.74, 36.07], [2.75, 9.51, 36.07], [-1.09, 8.96, 36.07], [2.04, 6.67, 34.73], [1.8, 9.35, 34.73], [0.96, 7.9, 34.73], [2.87, 0.91, 34.73], [3.83, 8.28, 33.4], [0.01, 7.74, 33.4], [2.75, 9.51, 33.4], [-1.09, 8.96, 33.4], [2.04, 6.67, 32.06], [1.8, 9.35, 32.06], [0.96, 7.9, 32.06], [2.87, 0.91, 32.06], [3.82, 8.28, 30.72], [0.03, 7.75, 30.73], [2.75, 9.51, 30.7], [-1.09, 8.95, 30.74], [2.04, 6.67, 29.36], [1.81, 9.35, 29.34], [0.96, 7.9, 29.41], [2.87, 0.91, 29.39], [3.81, 8.32, 27.99], [0.01, 7.76, 28.06], [2.75, 9.51, 27.97], [-1.11, 8.96, 28.09], [2.01, 6.82, 26.61], [1.72, 9.21, 26.55], [0.88, 7.89, 26.8], [2.87, 0.84, 26.79]], "largest_force_eV_per_A": 0.029}, "notes_on_the_results": {"warnings": ["Gd₃NbO₇'s bare levels, and so the dipole, are those of its partly filled plane, and may be far from a real surface's. So may the line-up, where the crystals hardly bond."]}, "run_times": ["structure search with the learned potential PET-MAD and D3 (232 atoms): 687 s on 16 vCPUs (AMD EPYC).", "r²SCAN+rVV10 potentials and edges of a bulk crystal in our DFT code (22 atoms): 8 s on 16 vCPUs (AMD EPYC).", "HSE06 band edges of a bulk crystal in our DFT code (22 atoms): 48 s on 60 vCPUs (AMD EPYC).", "r²SCAN+rVV10 potentials and edges of a bulk crystal in our DFT code (4 atoms): 3 s on 16 vCPUs (AMD EPYC).", "HSE06 band edges of a bulk crystal in our DFT code (4 atoms): 4 s on 16 vCPUs (AMD EPYC).", "r²SCAN+rVV10 relaxation of a slab in our DFT code, 5 runs (88 to 232 atoms): 518 to 4,456 s each on 16 vCPUs (Intel Xeon).", "r²SCAN+rVV10 single point of a slab in our DFT code, 4 runs (88 to 232 atoms): 111 to 926 s each on 16 vCPUs (Intel Xeon).", "r²SCAN+rVV10 relaxation of a slab in our DFT code (144 atoms): 126 s on 16 vCPUs (Intel Xeon).", "r²SCAN+rVV10 single point of a slab in our DFT code (144 atoms): 69 s on 16 vCPUs (Intel Xeon)."]}